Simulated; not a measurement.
{"formula": "ZrVS4", "space_group": "C2/m", "property": "orbital make-up of the electronic states", "method": {"name": "r²SCAN+rVV10, with Löwdin's projections of the states", "program": "our DFT code", "known_error": "In our tests on 61 crystals, our DFT code and VASP agreed within 0.05 eV on a centre and 1 point on a share nine times in ten, but another choice of orbitals often changes a share by 10 to 60% of itself, and typically moves a centre by 0.1 eV, or by 0.3 for an early metal's d and 0.7 for a metal's p."}, "notes": ["Our DFT code projects the states on free atoms' orbitals, made orthogonal by Löwdin's method, and our own script averages over energy, so counts and shares are approximate.", "A shell's centre is the mean energy of the middle 80% of its filled states, over all its element's atoms, and its marks are the means around their 10% and 90% points. Its count includes its share of the bonds, so a formally empty shell has one too.", "Energies are from the Fermi level, and states are counted down to −17 eV. A shell may have gaps between its marks, so its centre is a mean and needn't be a level. Weight in a distant band can pull a mark far out, and the centre too.", "Densities of states are of both spins, and are converged to about 5%, except beside narrow peaks and in dips. Those at the Fermi level are averaged over about 0.1 eV, so beside a steep edge they take in its tail.", "The rest of the states lies in shells that aren't named, such as most elements' outer s, or in no orbital, as between the atoms. Most metals' empty p shells aren't projected on, so their neighbours' counts and shares take in part of that weight.", "The remaining notes are on the crystal's structure and ground state.", "Without a U, r²SCAN+rVV10 can turn an insulating sulfide or selenide with moments into a metal, as r²SCAN did GaV₄S₈ in our tests, though most such metals had no gap in HSE06 either.", "r²SCAN+rVV10 can give a metal moments that are too large, or that the real one lacks, and can choose the wrong order."], "caution": "The crystal's structure or ground state is in some doubt; see the notes after the results.", "values": {"filled_shells": {"Zr 4d": {"electrons_per_atom": 2.7, "centre_eV": null, "lower_mark_eV": null, "upper_mark_eV": -1.6}, "V 3d": {"electrons_per_atom": 3.6, "centre_eV": -2.52, "lower_mark_eV": -5.8, "upper_mark_eV": -0.2}, "S 3p": {"electrons_per_atom": 4.5, "centre_eV": -2.81, "lower_mark_eV": -4.5, "upper_mark_eV": -1.0}}, "states_at_the_fermi_level_per_eV_per_atom": 0.29, "mean_states_per_eV_per_atom_in_ranges_from_the_fermi_level": {"−1.5 to 0 eV": 0.54, "−0.3 to 0 eV": 0.51, "0 to 0.3 eV": 0.31, "0 to 1.5 eV": 0.41}, "shares_at_the_fermi_level_percent": {"V 3d": 54, "S 3p": 37, "Zr 4d": 5, "the rest": 4}, "states_at_the_fermi_level_per_eV_per_atom_of_its_element": {"Zr 4d": 0.091, "V 3d": 0.93, "S 3p": 0.16}}, "structure": {"cell": {"a": 13.009, "b": 3.499, "c": 6.026, "beta": 117.16}, "sites": [["Zr", "2a", 0, 0, 0], ["V", "2d", 0, 0.5, 0.5], ["S", "4i", 0.1207, 0, 0.7672], ["S", "4i", 0.3736, 0, 0.6928]], "relaxed_in": "r²SCAN+rVV10", "starting_structure": "a guess, made by putting other elements into a known structure and scaling its cell"}, "ground_state": {"method": "r²SCAN+rVV10", "program": "our DFT code", "energy_above_hull_meV_per_atom": 114, "magnetic_order": "ferromagnetic", "kind_of_order_is_decided_in_this_method": false}, "notes_on_the_results": {"notes": ["Part of Zr 4d lies far down, among the s bands, which pull its lower mark down to −10.8 eV, and can pull its centre too, which comes out at −3.80 eV, so neither is given as a value.", "Within 1.5 eV of the Fermi level the density of states, per eV and atom and averaged over about 0.1 eV, is highest (0.92) at −1.25 eV. Within 1.5 eV of the Fermi level it is lowest (0.24) at +0.90 eV.", "The remaining notes are on the crystal's structure and ground state.", "The magnetic order is undecided, since the lowest states are too close to rank with confidence."]}, "run_times": {"this_property": ["Our DFT code, r²SCAN+rVV10 single point with density of states (6 atoms, 847 k-points, 4,800-point k-mesh for the density of states, spin-polarised): 65 s on 16 vCPUs (AMD EPYC)."]}}